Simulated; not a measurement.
{"formula": "Cm2BrCl5", "space_group": "Pm", "property": "magnetic ordering temperature, exchange couplings and magnons", "method": {"name": "r²SCAN+rVV10 fit to collinear orders' energies, with a classical Monte Carlo", "program": "The DFT code and UppASD 6.0.2", "known_error": "Our tests had too few crystals with such spins to give its error."}, "notes": ["These values belong to the calculated collinear order, which may well not be the real one, and another order would have others.", "The couplings are from the energies of collinear orders, with the relaxed crystal held. 16 runs were made, in cells of up to 32 atoms. The k-meshes have 12 to 48 points.", "The Curie–Weiss temperature is much rougher than an ordering temperature, and can have the wrong sign where couplings compete.", "With the same couplings, quantum spins S would have mean-field and Curie–Weiss temperatures (S + 1)/S times as large as these classical ones.", "An element's sites are numbered as they come in the structure.", "The remaining notes are on the crystal's structure and ground state.", "Nearly all the compounds of Cm from which the hull is built are copies of like elements' compounds, so a missing competing phase is likelier than usual.", "The gap of a halide in r²SCAN+rVV10 is typically 25 to 35% too narrow, by our tests.", "With spin–orbit coupling a gap in r²SCAN+rVV10 is usually too narrow, so it needn't be nearer the real one than the gap without.", "r²SCAN+rVV10 can choose the wrong magnetic order, or give one to a crystal that really has none."], "structure": {"cell": {"a": 7.325, "b": 4.205, "c": 7.47, "beta": 118.48}, "sites": [["Cm", "1a", 0, 0, 0], ["Cm", "1b", 0.3371, 0.5, 0.6679], ["Br", "1a", 0.3919, 0, 0.4121], ["Cl", "1a", 0.0597, 0, 0.6338], ["Cl", "1a", 0.5797, 0, 0.942], ["Cl", "1b", 0.2744, 0.5, 0.0191], ["Cl", "1b", 0.7642, 0.5, 0.7334], ["Cl", "1b", 0.9728, 0.5, 0.2488]], "relaxed_in": "r²SCAN+rVV10", "starting_structure": "a guess, made by putting other elements into another crystal's structure, with its cell estimated from like compounds, by learned potentials and a fit to DFT's volumes"}, "values": {"neel_temperature_K": null}, "ground_state": {"method": "r²SCAN+rVV10", "program": "dft", "energy_above_hull_meV_per_atom": 4, "magnetic_order": "antiferromagnetic"}, "notes_on_the_results": {"notes": ["Because of the f moments of Cm, none of the figures below is given as a value.", "They are fitted to E = −Σ J e·e over pairs of unit vectors, so a positive J favours parallel spins. There are 7 couplings, out to 7.3 Å, which take in those of longer bonds. Of the couplings, 1 is too small to tell from none, and taken as none. The model lacks a coupling between spins two steps apart along a row of neighbours, at 8.4 Å, which no order in a merely doubled cell can show. The fit misses the energies by 0.02 meV per spin, where those energies span 3.9 meV per spin. The spins are Cm1 7.0 and Cm2 7.0 μB, by the orders' net moments. Spin–orbit coupling is left out, and the functional describes the f moments of Cm badly, so what follows may be far from the truth.", "The chief couplings in meV, each with the first atom's number of such neighbours and how their spins lie: Cm1–Cm1 −1.13 (2 at 4.21 Å, opposed); Cm2–Cm2 −1.27 (2 at 4.21 Å, opposed), −0.04 (2 at 7.33 Å, opposed); Cm1–Cm2 +0.46 (2 at 4.75 Å, half opposed), +0.54 (2 at 4.76 Å, half opposed), +0.48 (2 at 4.86 Å, half opposed).", "All of one atom's couplings add up to: Cm1 +2.26, Cm2 +2.62 meV. In such a sum each counts as positive where it favours this order. In the model, parallel spins lie 0.96 meV per spin above this order, with the structure held.", "Cooled in UppASD, the model ends in a spiral or canted state, 0.19 meV per spin below this order. That gain is 13.5% of the cooled state's energy. In that state the Cm1–Cm2 pairs at 4.76 Å that are opposed in this order have a mean cosine of +0.31, and the Cm1–Cm2 pairs at 4.86 Å that are opposed in this order have a mean cosine of +0.31.", "In a classical Monte Carlo (UppASD) the cooled state orders at 3.9 K, against 11 K in mean field. That state isn't the collinear order that was calculated. The Curie–Weiss temperature is +2.0 K for these classical spins."]}, "run_times": {"this_property": ["r²SCAN+rVV10 single point, 3 runs (spin-polarised): from 55 s to 2.0 min (both of those: 32 atoms, 12 k-points) on 16 vCPUs (Intel Xeon), summing to 4.0 min.", "r²SCAN+rVV10 single point, 13 runs (spin-polarised): from 67 s (8 atoms, 48 k-points) to 3.5 min (16 atoms, 24 k-points) on 4 vCPUs (Intel Xeon), summing to 31 min.", "UppASD, classical Heisenberg Monte Carlo temperature scan with the model's ground state (4 spins and 18 couplings per cell, supercells of some thousands of spins): 40 s on 16 vCPUs (AMD EPYC).", "Together these used 3.3 vCPU-hours."]}}